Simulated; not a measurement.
{"formula": "Cs2MnTiTe4", "space_group": "Fddd", "property": "effective masses", "method": {"name": "r²SCAN+rVV10 without spin–orbit coupling or phonons, as the bare bands' conductivity masses, averaged over each edge's carriers at 300 K", "program": "The DFT code and BoltzTraP2 26.3.1", "known_error": "We have no test on magnets, whose masses depend strongly on the functional."}, "notes": ["A carrier's mass is the harmonic mean over directions.", "The distance to the next band is the least at one k-point, among the states within 0.1 eV of the edge.", "A density-of-states mass is that of one band with both spins which would hold as many carriers.", "Spin–orbit coupling on its heavy atoms can change the masses markedly.", "The moments are held in their order, which a real crystal may have lost at 300 K. Another order, even of nearly the same energy, can halve or double a heavy mass.", "Coordinates of k are in the reciprocal axes of the conventional cell.", "The remaining notes are on the crystal's structure and ground state.", "Without a U, the gap in r²SCAN+rVV10 of a compound with moments on an open d shell can be several times too narrow.", "r²SCAN+rVV10 can choose the wrong magnetic order, or give one to a crystal that really has none."], "caution": "Some of these results are doubtful; see the notes after them.", "values": {"electron_mass_mₑ": 2.3, "electron_masses_by_direction_mₑ": {"along a": 1.2, "along b": 2.6, "along c": 9.5}, "electron_density_of_states_mass_mₑ": 1.6, "effective_density_of_conduction_states_at_300_K_per_cm3": 4.9e+19, "conduction_bottom_at": "Γ", "distance_to_the_next_conduction_band_of_its_spin_eV": 0.0, "distance_to_the_conduction_bottom_of_the_other_spin_eV": 0.39, "hole_mass_mₑ": 0.89, "hole_masses_by_direction_mₑ": {"along a": 0.63, "along c": 0.7, "along b": 2.9}, "hole_density_of_states_mass_mₑ": 1.0, "effective_density_of_valence_states_at_300_K_per_cm3": 2.5e+19, "valence_top_at": "near k = (0.55, 0, 0)", "distance_to_the_next_valence_band_of_its_spin_eV": 0.26, "distance_to_the_valence_top_of_the_other_spin_eV": 0.41}, "structure": {"origin_choice": 2, "cell": {"a": 6.457, "b": 14.853, "c": 26.817}, "sites": [["Cs", "16g", 0.125, 0.125, 0.3039], ["Mn", "8a", 0.125, 0.125, 0.125], ["Ti", "8b", 0.125, 0.125, 0.625], ["Te", "32h", 0.1147, 0.2748, 0.8192]], "relaxed_in": "r²SCAN+rVV10", "starting_structure": "a guess, made by putting other elements into another crystal's structure, and relaxing or resizing it with learned potentials"}, "ground_state": {"method": "r²SCAN+rVV10", "program": "dft", "energy_above_hull_meV_per_atom": 12, "magnetic_order": "ferromagnetic", "kind_of_order_is_decided_in_this_method": false}, "notes_on_the_results": {"notes": ["The gap of these bands, 0.67 eV, is well under HSE06's, 1.36, but HSE06 can overstate the gaps of such compounds, so either may be the nearer.", "The remaining notes are on the crystal's structure and ground state.", "The magnetic order is undecided, since the lowest states are too close to rank with confidence.", "The gap depends on the order: in r²SCAN+rVV10 and on the same k-points, another state, with opposed spins and no net moment, has a gap that is 0.15 eV wider."]}, "run_times": {"this_property": ["r²SCAN+rVV10 single point with band energies, 5 runs (16 atoms, 80 k-points, spin-polarised): from 37 s (bands at 23 k-points) to 3.1 min (bands at 320 k-points) on 16 vCPUs (Intel Xeon), summing to 11 min.", "BoltzTraP2, band interpolation and Boltzmann transport (16 atoms, 13 bands, 371 irreducible k-points): 4 s on 4 vCPUs (AMD EPYC).", "Together these used 2.8 vCPU-hours."]}}